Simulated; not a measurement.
{"formula": "Ag4HgSi2S7", "space_group": "Cc", "property": "surface energy and band edges", "of": {"face": "(3 3 -2)", "terminations": ["AgS4 (out of Ag5Hg2Si4S13), with 2 Ag (out of Ag2S) at 0.17 Å, Ag3HgSi4S9 (out of Ag5Hg2Si4S13) at 1.78 Å and Ag2S at 2.14 Å beneath it as cut", "Ag2HgS4 (out of Ag5Hg2Si4S13), with Ag at 0.35 Å, S (out of Ag2S) at 1.40 Å, Ag4Hg2Si4S9 (out of Ag5Hg2Si4S13) at 1.90 Å and Ag at 2.30 Å beneath it as cut"]}, "method": {"name": "r²SCAN on a slab", "program": "dft"}, "notes": ["The cut isn't flat, but goes round some atoms.", "The cut breaks 8.0 Ag–S (2.48 to 2.72 Å), 1.9 Hg–S (2.54 to 2.58 Å) and 0.3 Si–S (2.24 Å) bonds per nm², for the two new faces together.", "The slab's two sides differ, so its energy and stress are their means, and any pair of numbers is in the order of the terminations.", "The slab is bare and stoichiometric. A learned potential (PET-OMat) chose its cut.", "The values leave out spin–orbit coupling.", "The remaining notes are on the crystal's structure and ground state.", "r²SCAN puts Cu's and Ag's filled d levels too high, so such a compound's gap is typically 0.6 to 1.1 eV too narrow, and can close."], "caution": "Some of these results are doubtful; see the notes after them.", "values": {"mean_surface_energy_J_per_m2": null, "ionisation_energy_eV": null, "electron_affinity_eV": null}, "structure": {"cell": {"a": 17.298, "b": 6.697, "c": 10.551, "beta": 92.41}, "sites": [["Ag", "4a", 0, 0.0954, 0], ["Ag", "4a", 0.0646, 0.2739, 0.3649], ["Ag", "4a", 0.2174, 0.3046, 0.0668], ["Ag", "4a", 0.2758, 0.1708, 0.4532], ["Hg", "4a", 0.4316, 0.1592, 0.1908], ["Si", "4a", 0.1395, 0.1824, 0.7101], ["Si", "4a", 0.3482, 0.3282, 0.7813], ["S", "4a", 0.0545, 0.3259, 0.8217], ["S", "4a", 0.1091, 0.1144, 0.1686], ["S", "4a", 0.1616, 0.3414, 0.5456], ["S", "4a", 0.2436, 0.1739, 0.8443], ["S", "4a", 0.316, 0.3674, 0.2509], ["S", "4a", 0.3888, 0.1913, 0.6142], ["S", "4a", 0.4277, 0.2799, 0.9348]], "relaxed_in": "r²SCAN", "starting_structure": "a guess, made by putting other elements into another crystal's structure, and relaxing or resizing it with learned potentials", "slab": {"atoms": 252, "thickness_A": 17.5, "surface_cell": {"a": 9.27, "b": 33.98, "gamma": 84.6}}}, "ground_state": {"method": "r²SCAN", "program": "dft", "energy_above_hull_meV_per_atom": 3, "magnetic_order": "none"}, "notes_on_the_results": {"notes": ["As cut, the slab has an electric field inside, from a polar cut or from charge that passes between its sides, and it wasn't relaxed. Another termination of this face needn't have one. Such a field tilts a slab's levels, and makes its energy depend on its thickness. So its figures are unreliable, and none is given as a value."], "on_the_method": {"known_error": "None applies, since it gives no value."}}, "run_times": {"this_property": ["The learned potential PET-OMat, first guess at the structure, which DFT may not use (28 atoms): 15 s on 4 vCPUs (AMD EPYC).", "The learned potential PET-OMat, screening and relaxations of candidate slabs, 8 runs: from 13 s (at most 128 atoms) to 14 min (at most 128 atoms, 16 faces) on 16 vCPUs (AMD EPYC), summing to 36 min.", "r²SCAN single point, 29 runs: from 13 s (56 atoms, 9 k-points) to 14 min (168 atoms, 27 k-points, cell with vacuum) on 16 vCPUs, summing to 1.7 h.", "r²SCAN single point, 3 runs (28 atoms): from 23 s (18 k-points) to 48 s (24 k-points) on 4 vCPUs (AMD EPYC), summing to 1.7 min.", "r²SCAN single point, 3 runs (252 atoms, cell with vacuum): from 4.1 min (3 k-points) to 15 min (12 k-points) on 32 vCPUs, summing to 33 min.", "r²SCAN relaxation in a fixed cell, 3 runs (cell with vacuum): from 3.7 min (84 atoms, 4 k-points, 13 steps) to 11 min (140 atoms, 9 k-points, 9 steps) on 16 vCPUs (AMD EPYC), summing to 21 min.", "r²SCAN single point with band energies, 2 runs: 14 s (28 atoms, 30 k-points, bands at 1 k-point) and 13 min (140 atoms, 20 k-points, bands at 14 k-points, cell with vacuum) on 16 vCPUs (AMD EPYC).", "r²SCAN single point with band energies (28 atoms, 15 k-points, bands at 1 k-point): 26 s on 4 vCPUs (AMD EPYC).", "HSE06 single point with band energies (28 atoms, 30 k-points, bands at 2 k-points): 74 s on 32 vCPUs (AMD EPYC).", "Together these used 65 vCPU-hours.", "These runs were for 11 cuts of its faces together."]}}